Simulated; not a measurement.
{"formula": "Rb2AsO3F", "space_group": "Pnma", "property": "Bader charges", "method": {"name": "r²SCAN, with Bader's analysis of the density", "program": "our DFT code", "known_error": "In our tests on over 100 crystals, our DFT code's and VASP's mean charges of an element differed by 0.01 e in the median, and by about 0.3 e at most, in perchlorates, where our DFT code's match a calculation with all the electrons."}, "notes": ["A Bader charge is not an oxidation state: in a salt it's usually smaller, and in an alloy it also counts how the atoms share the space.", "Our own script averages the atoms' charges, and gives any maximum of the density on a bond between two like atoms of a non-metal or metalloid to those atoms.", "The remaining notes are on the crystal's structure and ground state.", "The gap in r²SCAN is typically 20 to 30% too narrow, by our tests."], "structure": {"cell": {"a": 8.129, "b": 6.338, "c": 10.723}, "sites": [["Rb", "4c", 0.0137, 0.25, 0.2177], ["Rb", "4c", 0.1784, 0.25, 0.5709], ["As", "4c", 0.2387, 0.25, 0.9096], ["O", "4c", 0.3259, 0.25, 0.0497], ["O", "8d", 0.2404, 0.5287, 0.3292], ["F", "4c", 0.0215, 0.25, 0.9457]], "relaxed_in": "r²SCAN", "starting_structure": "a guess, made by putting other elements into another crystal's structure, and relaxing or resizing it with learned potentials"}, "values": {"mean_charges_e": {"Rb": 0.89, "As": 2.75, "O": -1.26, "F": -0.76}, "mean_basin_volumes_Å3": {"Rb": 26.7, "As": 8.5, "O": 19.5, "F": 17.5}}, "ground_state": {"method": "r²SCAN", "program": "our DFT code", "energy_above_hull_meV_per_atom": 0, "magnetic_order": "none"}, "run_times": {"this_property": ["Our DFT code, r²SCAN single point with Bader charges (28 atoms, 72 k-points): 9 s on 16 vCPUs (AMD EPYC)."]}}